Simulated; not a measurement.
{"material": "P6₃/mmc Mg(10-10) on C2/m As₂Te₃(100)", "family": "metals on semiconductors and insulators", "design": {"substrate": "As2Te3", "film": "Mg", "fit": 1}, "method": "One abrupt interface between two stoichiometric slabs in vacuum, at 0 K, with the film strained to the substrate. Indices are on the axes of each space group's standard setting. Each crystal was relaxed beforehand in r²SCAN+rVV10 in VASP. The learned potential PET-MAD ranked its faces and endings, and with D3 chose the arrangement, and but for magnetic metals and some other magnets set the film's thinning and inner displacements and each slab's far face, which DFT holds as they are. r²SCAN+rVV10 in our DFT code (PAW, 480 eV, dipole correction) relaxed up to 6 Å on each side of the interface, and the same atoms of each slab alone, for up to three pairs of endings. The values are those of the pair with the highest work of separation less the cost of its two cuts, which is the potential's less what the bare slabs gain in DFT. Band edges are those of the unstrained bulk crystals in HSE06, plus any spin–orbit shift from r²SCAN in VASP, lined up by the atoms' potentials in each slab's middle, and followed to the interface along any field there.", "check_against_measurements": {"summary": "The barriers were compared with published measurements on 249 pairs, whatever face was measured and with a pair's two barriers related by its measured gap, and were 0.45 eV off for electrons and 0.53 for holes (root mean square), with the largest misses on wide gaps. Their differences between two substrates under one metal beat predicting none, though for electrons only narrowly without the gaps of over 5 eV, but those between two metals on one substrate didn't: they were 0.44 eV off against 0.38, though 70% of those measured at 0.2 eV or more had the right sign. The works were compared with those of 62 pairs, mostly from liquid drops on ceramics or glass and then raised by 28% (the median by which the solid metals' calculated surface energies exceed their liquids' measured surface tensions), and were 0.76 J/m² too high on average, most of all on nitrides, SiC and diamond, and their differences were worse than predicting none (1.04 against 0.54 J/m²). The dipole is unchecked. Where two metals' barriers were calculated to differ by 0.65 eV or more, the measured difference was typically a third of that, so a ranking of metals is the calculation's, and may not hold in real contacts. The 25 electron barriers that were calculated at 0.6 eV or less, with 1.5 eV or more for holes, were 0.5 eV too low on average. About a fifth of the library was added after this comparison: most of its magnets, ordered alloys and semimetals, every crystal of over 24 atoms, and those with Pr, Nd or a noble gas. Eleven electron barriers with those metals, seven of them Cr's, were then 0.77 eV off, or 0.43 without Cr on BN, which was 2.2 eV too low. Three more were stopped unfinished.", "properties": {"electron barrier": {"bar": "missed, with an error in a change of substrate of 0.63 eV, against a bar of 0.40 and 1.31 for predicting no change", "least_change_taken_as_resolved": "0.65 eV"}, "hole barrier": {"bar": "missed, with an error in a change of substrate of 0.80 eV, against a bar of 0.40 and 1.71 for predicting no change", "least_change_taken_as_resolved": "0.8 eV"}}, "failed": {"a barrier's change between two metals on one substrate": "an error of 0.44 eV, against a bar of 0.40 and 0.38 for predicting no change", "work of separation": "an error in a change of 1.04 J/m², against a bar of 0.45 and 0.54 for predicting no change"}}, "known_limit": "Against measurements of liquid metals on crystals with a gap, this method's works of separation did worse than predicting no change. They are those of ideal, clean faces, and can be many times the measured ones, above all on diamond, SiC and nitrides. Our DFT code often warns that a k-mesh, which is shifted off Γ, lacks the crystal's symmetry. For 107 bulk crystals with that warning, the HSE06 gaps were within 0.1 eV of VASP's. Its effect on the slabs is untested.", "warnings": ["Spin–orbit coupling may close or invert As₂Te₃'s gap, which these edges don't allow for, so they may be out by a few tenths of an eV.", "Nothing tests how far the two crystals would react in time, or whether this interface could be grown. Other faces, endings or oxygen contents can give very different values."], "caution": "Some of these results are doubtful; see the notes after them.", "substrate": {"formula": "As2Te3", "space_group": "C2/m", "lattice_lengths_A": [14.653, 4.022, 10.022], "face": "(100)", "cells_in_the_ending": 1, "outer_planes_before_relaxing": "Te, AsTe at 1.3 Å, AsTe at 2.6 Å", "on_the_relaxed_bare_face": "each element's outermost atom lies at a depth of 0.0 Å for Te and 1.2 Å for As", "hse06_gap_eV": 0.67, "r2scan_rvv10_gap_without_spin_orbit_coupling_eV": 0.57, "spin_orbit_coupling_included": true, "bare_ionisation_energy_eV": 4.88, "bare_electron_affinity_eV": 4.22}, "film": {"formula": "Mg", "space_group": "P6_3/mmc", "lattice_lengths_A": [3.142, 3.142, 5.236], "face": "(10-10)", "cells_in_the_ending": 1, "outer_planes_before_relaxing": "Mg, Mg at 0.9 Å, Mg at 2.7 Å", "note": "The lattice lengths are the unstrained crystal's, and the bare levels the strained film's.", "bare_work_function_eV": 3.66}, "fit": "5 cells of Mg(10-10) on 2 of As₂Te₃(100), with [2-42-3] along [010], in 80.6 Å² and 130 atoms; the film is strained by +0.2% and −2.2% in the plane and +0.6% along its normal", "values": {"electron_barrier_eV": 0.13, "hole_barrier_eV": 0.53, "work_of_separation_J_per_m2": 1.21, "shortest_distance_across_A": 2.58, "interface_dipole_eV": -0.69}, "standard_errors": {"electron_barrier_eV": 0.2, "hole_barrier_eV": 0.2, "interface_dipole_eV": 0.2}, "definitions": {"electron_barrier_eV": "The substrate's conduction edge less the Fermi level.", "hole_barrier_eV": "The Fermi level less the substrate's valence edge.", "work_of_separation_J_per_m2": "The energy to part the interface into two relaxed slabs, with the film still strained.", "shortest_distance_across_A": "The shortest distance between an atom of the substrate and one of the film.", "interface_dipole_eV": "How far joining raises the film's levels against the substrate's, from where a common vacuum level puts them.", "standard_errors": "Rough allowances for tied endings, a field in a slab, charge in r²SCAN's bands or a semimetal's gap on the k-mesh. They aren't statistical, and leave out the method's own error."}, "search": ["the learned potential PET-MAD, with D3's dispersion, relaxed 32 placings, and has a work of separation of 1.11 J/m² for this one", "As₂Te₃ ends, before relaxing and in one cell of its face, in Te, AsTe at 1.3 Å, AsTe at 2.6 Å", "Mg ends, before relaxing and in one cell of its face, in Mg, Mg at 0.9 Å, Mg at 2.7 Å"], "other_endings": [], "bonding": "shortest distance across 2.58 Å (Mg–As, the film's atom first); contacts within 1.17 times their covalent radii and 0.7 Å of both atoms' shortest: Mg–As 6.2 per nm² at 2.58–2.81 Å, Mg–Te 16.1 per nm² at 2.77–3.08 Å", "structure": {"cell_A": [[-8.043, 0.0, 0.0], [-4.022, -10.022, 0.0], [0.0, 0.0, 56.0]], "symbols": "Te As Te As Te Te As Te As Te Te As Te As Te Te As Te As Te Te As Te As Te Te As Te As Te Te As Te As Te Te As Te As Te Te As Te As Te Te As Te As Te Te As Te As Te Te As Te As Te Te As Te As Te Te As Te As Te Te As Te As Te Te As Te As Te Mg Mg Mg Mg Mg Mg Mg Mg Mg Mg Mg Mg Mg Mg Mg Mg Mg Mg Mg Mg Mg Mg Mg Mg Mg Mg Mg Mg Mg Mg Mg Mg Mg Mg Mg Mg Mg Mg Mg Mg Mg Mg Mg Mg Mg Mg Mg Mg Mg Mg", "substrate_atoms": 80, "positions_from_the_learned_potential_A": [[-6.03, -4.89, 7.02], [-8.04, -3.52, 8.22], [-4.03, -8.19, 8.43], [-6.04, -6.54, 9.56], [-6.04, -1.24, 9.87], [-4.02, -4.66, 10.58], [-8.05, -9.42, 10.89], [-6.04, -7.76, 12.01], [-6.03, -2.47, 12.19], [-8.04, -1.06, 13.4], [-4.02, -5.41, 14.39], [-6.03, -4.0, 15.6], [-6.03, -8.72, 15.77], [-4.02, -7.07, 16.88], [-4.02, -1.84, 17.15], [-6.03, -5.22, 17.94], [-6.03, -10.01, 18.21], [-4.02, -8.36, 19.32], [-4.02, -3.06, 19.49], [-6.03, -1.66, 20.7], [-6.03, -6.0, 21.69], [-8.04, -4.59, 22.9], [-4.02, -9.32, 23.07], [-6.03, -7.67, 24.18], [-6.03, -2.43, 24.45], [-4.02, -5.81, 25.24], [-8.04, -0.58, 25.51], [-6.03, -8.95, 26.62], [-6.03, -3.65, 26.79], [-8.04, -2.25, 28.0], [-4.02, -6.59, 28.99], [-6.03, -5.1, 29.84], [-5.98, -10.02, 30.07], [-4.19, -8.09, 31.18], [-4.18, -2.76, 31.76], [-6.09, -6.17, 32.32], [-6.17, -0.5, 33.06], [-4.0, -8.98, 34.32], [-4.22, -4.72, 33.51], [-5.53, -1.42, 35.87], [-2.01, -4.89, 7.02], [-4.02, -3.52, 8.22], [-8.05, -8.19, 8.43], [-10.06, -6.54, 9.56], [-2.02, -1.24, 9.87], [-8.05, -4.66, 10.58], [-4.03, -9.42, 10.89], [-10.06, -7.76, 12.01], [-2.01, -2.47, 12.19], [-4.02, -1.06, 13.4], [-8.04, -5.41, 14.39], [-2.01, -4.0, 15.6], [-10.05, -8.72, 15.77], [-8.04, -7.07, 16.88], [-8.04, -1.84, 17.15], [-10.05, -5.22, 17.94], [-10.05, -10.01, 18.21], [-8.04, -8.36, 19.32], [-8.04, -3.06, 19.49], [-2.01, -1.66, 20.7], [-10.05, -6.0, 21.69], [-4.02, -4.59, 22.9], [-8.04, -9.32, 23.07], [-10.05, -7.67, 24.18], [-2.01, -2.43, 24.45], [-8.04, -5.81, 25.24], [-4.02, -0.58, 25.51], [-10.05, -8.95, 26.62], [-2.01, -3.65, 26.79], [-4.02, -2.25, 28.0], [-8.04, -6.59, 28.99], [-9.65, -5.07, 30.54], [-10.25, -9.88, 30.37], [-8.58, -8.88, 32.11], [-8.04, -3.36, 31.91], [-10.01, -6.68, 32.67], [-1.86, -1.49, 32.24], [-7.23, -8.38, 35.76], [-8.26, -4.82, 35.83], [-1.95, -2.98, 35.24], [-8.44, -9.84, 48.98], [-11.25, -8.84, 48.19], [-5.62, -0.82, 46.27], [-4.42, -9.84, 45.4], [-8.44, -9.84, 43.55], [-11.25, -8.84, 42.64], [-5.6, -0.79, 40.83], [-4.49, -9.79, 39.71], [-8.3, -9.83, 38.03], [-11.15, -8.73, 37.04], [-6.02, -7.84, 48.98], [-8.84, -6.84, 48.19], [-7.23, -8.84, 46.27], [-10.05, -7.83, 45.4], [-6.02, -7.83, 43.55], [-8.84, -6.83, 42.64], [-7.21, -8.81, 40.8], [-10.06, -7.87, 39.86], [-5.95, -7.6, 38.11], [-8.93, -6.79, 37.31], [-3.61, -5.83, 48.98], [-6.43, -4.83, 48.19], [-4.82, -6.83, 46.27], [-7.63, -5.83, 45.4], [-3.61, -5.83, 43.55], [-6.43, -4.83, 42.64], [-4.78, -6.81, 40.83], [-7.62, -5.86, 40.02], [-3.66, -5.77, 38.05], [-5.78, -4.27, 35.66], [-9.24, -3.83, 48.98], [-4.01, -2.83, 48.19], [-2.41, -4.83, 46.27], [-5.22, -3.82, 45.4], [-9.24, -3.82, 43.55], [-4.01, -2.82, 42.64], [-2.4, -4.81, 40.77], [-5.27, -3.85, 39.86], [-9.01, -3.84, 38.16], [-3.74, -2.87, 37.42], [-6.83, -1.82, 48.98], [-1.6, -0.82, 48.19], [-8.04, -2.82, 46.27], [-2.81, -1.82, 45.4], [-6.83, -1.82, 43.55], [-1.6, -0.82, 42.64], [-8.01, -2.8, 40.85], [-2.76, -1.78, 39.94], [-6.87, -1.71, 38.25], [-1.36, -0.5, 36.42]], "relaxed_positions_A": [[-6.03, -4.89, 7.02], [-8.04, -3.52, 8.22], [-4.03, -8.19, 8.43], [-6.04, -6.54, 9.56], [-6.04, -1.24, 9.87], [-4.02, -4.66, 10.58], [-8.05, -9.42, 10.89], [-6.04, -7.76, 12.01], [-6.03, -2.47, 12.19], [-8.04, -1.06, 13.4], [-4.02, -5.41, 14.39], [-6.03, -4.0, 15.6], [-6.03, -8.72, 15.77], [-4.02, -7.07, 16.88], [-4.02, -1.84, 17.15], [-6.03, -5.22, 17.94], [-6.03, -10.01, 18.21], [-4.02, -8.36, 19.32], [-4.02, -3.06, 19.49], [-6.03, -1.66, 20.7], [-6.03, -6.0, 21.69], [-8.04, -4.59, 22.9], [-4.02, -9.32, 23.07], [-6.03, -7.67, 24.18], [-6.03, -2.43, 24.45], [-4.02, -5.81, 25.24], [-8.04, -0.58, 25.51], [-6.03, -8.95, 26.62], [-6.03, -3.65, 26.79], [-8.04, -2.25, 28.0], [-4.02, -6.59, 28.99], [-6.04, -5.17, 29.96], [-6.06, -10.0, 30.23], [-4.22, -8.13, 31.36], [-4.04, -3.09, 31.6], [-6.09, -6.29, 32.44], [-5.97, -0.48, 32.83], [-4.09, -9.3, 33.95], [-4.48, -4.57, 33.76], [-5.64, -1.16, 35.93], [-2.01, -4.89, 7.02], [-4.02, -3.52, 8.22], [-8.05, -8.19, 8.43], [-10.06, -6.54, 9.56], [-2.02, -1.24, 9.87], [-8.05, -4.66, 10.58], [-4.03, -9.42, 10.89], [-10.06, -7.76, 12.01], [-2.01, -2.47, 12.19], [-4.02, -1.06, 13.4], [-8.04, -5.41, 14.39], [-2.01, -4.0, 15.6], [-10.05, -8.72, 15.77], [-8.04, -7.07, 16.88], [-8.04, -1.84, 17.15], [-10.05, -5.22, 17.94], [-10.05, -10.01, 18.21], [-8.04, -8.36, 19.32], [-8.04, -3.06, 19.49], [-2.01, -1.66, 20.7], [-10.05, -6.0, 21.69], [-4.02, -4.59, 22.9], [-8.04, -9.32, 23.07], [-10.05, -7.67, 24.18], [-2.01, -2.43, 24.45], [-8.04, -5.81, 25.24], [-4.02, -0.58, 25.51], [-10.05, -8.95, 26.62], [-2.01, -3.65, 26.79], [-4.02, -2.25, 28.0], [-8.04, -6.59, 28.99], [-9.88, -5.09, 30.44], [-10.19, -9.85, 30.27], [-8.52, -8.64, 31.92], [-8.04, -3.17, 31.76], [-10.1, -6.59, 32.62], [-1.96, -1.52, 32.38], [-7.05, -8.42, 35.76], [-7.98, -4.32, 36.36], [-1.98, -2.96, 35.3], [-8.42, -9.91, 49.11], [-11.24, -8.91, 48.32], [-5.61, -0.89, 46.41], [-4.4, -9.91, 45.54], [-8.42, -9.91, 43.68], [-11.24, -8.91, 42.77], [-5.66, -0.89, 40.85], [-4.39, -9.95, 39.76], [-8.45, -9.8, 38.12], [-11.3, -8.87, 36.89], [-6.01, -7.91, 49.11], [-8.82, -6.91, 48.32], [-7.22, -8.91, 46.41], [-10.03, -7.9, 45.54], [-6.01, -7.9, 43.68], [-8.82, -6.9, 42.77], [-7.2, -8.9, 40.93], [-10.02, -7.86, 39.85], [-5.99, -7.8, 38.24], [-8.89, -6.71, 37.05], [-3.59, -5.9, 49.11], [-6.41, -4.9, 48.32], [-4.8, -6.9, 46.41], [-7.62, -5.9, 45.54], [-3.6, -5.9, 43.68], [-6.41, -4.9, 42.77], [-4.79, -6.93, 40.94], [-7.62, -5.87, 40.01], [-3.7, -5.94, 38.17], [-6.74, -3.31, 34.28], [-9.22, -3.9, 49.11], [-4.0, -2.9, 48.32], [-2.39, -4.9, 46.41], [-5.2, -3.89, 45.54], [-9.23, -3.9, 43.68], [-4.0, -2.89, 42.77], [-2.42, -4.92, 41.0], [-5.19, -3.91, 39.97], [-9.51, -3.94, 38.4], [-4.06, -3.0, 37.28], [-6.81, -1.89, 49.11], [-1.58, -0.89, 48.32], [-8.02, -2.89, 46.41], [-2.79, -1.89, 45.54], [-6.81, -1.89, 43.68], [-1.58, -0.89, 42.77], [-8.07, -2.89, 40.96], [-2.84, -1.78, 39.93], [-7.06, -2.28, 38.06], [-1.73, -0.72, 37.01]], "largest_force_eV_per_A": 0.069}, "notes_on_the_results": {"warnings": ["The Fermi level has reached r²SCAN's own conduction band, whose carriers hold it back, so the barriers are less sure. The edges are read just behind the relaxed atoms.", "The joined cell has rearranged, moving an atom of Te in As₂Te₃ by 2.4 Å and an atom of Mg in Mg by 3.4 Å, and another search could end elsewhere.", "The crystals have begun to react or mix, and the values include that. These atoms have lost at least half of their shortest bonds to their own crystal, and are bonded to the other: 2 Te of As₂Te₃ (from As to Mg), 1 As of As₂Te₃ (from Te to Mg) and 1 Mg of Mg (from Mg to As)."]}, "run_times": ["structure search with the learned potential PET-MAD and D3 (130 atoms): 272 s on 16 vCPUs (AMD EPYC).", "r²SCAN+rVV10 potentials and edges of a bulk crystal in our DFT code (10 atoms): 6 s on 16 vCPUs (AMD EPYC).", "HSE06 band edges of a bulk crystal in our DFT code (10 atoms): 19 s on 16 vCPUs (AMD EPYC).", "r²SCAN+rVV10 relaxation of a slab in our DFT code, 3 runs (50 to 130 atoms): 21 to 557 s each on 16 vCPUs (AMD EPYC, Intel Xeon).", "r²SCAN+rVV10 single point of a slab in our DFT code, 3 runs (50 to 130 atoms): 48 to 679 s each on 16 vCPUs (AMD EPYC, Intel Xeon)."]}